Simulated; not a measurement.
{"material": "Pm-3m LiTl(110) on I-42d CuInTe₂(110)", "family": "metals on semiconductors and insulators", "design": {"substrate": "CuInTe2", "film": "LiTl", "fit": 1}, "method": "One abrupt interface between two stoichiometric slabs in vacuum, at 0 K, with the film strained to the substrate. Indices are on the axes of each space group's standard setting. Each crystal was relaxed beforehand in r²SCAN+rVV10 in VASP. The learned potential PET-MAD ranked its faces and endings, and with D3 chose the arrangement, and but for magnetic metals and some other magnets set the film's thinning and inner displacements and each slab's far face, which DFT holds as they are. r²SCAN+rVV10 in our DFT code (PAW, 480 eV, dipole correction) relaxed up to 6 Å on each side of the interface, and the same atoms of each slab alone, for up to three pairs of endings. The values are those of the pair with the highest work of separation less the cost of its two cuts, which is the potential's less what the bare slabs gain in DFT. Band edges are those of the unstrained bulk crystals in HSE06, plus any spin–orbit shift from r²SCAN in VASP, lined up by the atoms' potentials in each slab's middle, and followed to the interface along any field there.", "check_against_measurements": {"summary": "The barriers were compared with published measurements on 249 pairs, whatever face was measured and with a pair's two barriers related by its measured gap, and were 0.45 eV off for electrons and 0.53 for holes (root mean square), with the largest misses on wide gaps. Their differences between two substrates under one metal beat predicting none, though for electrons only narrowly without the gaps of over 5 eV, but those between two metals on one substrate didn't: they were 0.44 eV off against 0.38, though 70% of those measured at 0.2 eV or more had the right sign. The works were compared with those of 62 pairs, mostly from liquid drops on ceramics or glass and then raised by 28% (the median by which the solid metals' calculated surface energies exceed their liquids' measured surface tensions), and were 0.76 J/m² too high on average, most of all on nitrides, SiC and diamond, and their differences were worse than predicting none (1.04 against 0.54 J/m²). The dipole is unchecked. Where two metals' barriers were calculated to differ by 0.65 eV or more, the measured difference was typically a third of that, so a ranking of metals is the calculation's, and may not hold in real contacts. The 25 electron barriers that were calculated at 0.6 eV or less, with 1.5 eV or more for holes, were 0.5 eV too low on average. About a fifth of the library was added after this comparison: most of its magnets, ordered alloys and semimetals, every crystal of over 24 atoms, and those with Pr, Nd or a noble gas. Eleven electron barriers with those metals, seven of them Cr's, were then 0.77 eV off, or 0.43 without Cr on BN, which was 2.2 eV too low. Three more were stopped unfinished.", "properties": {"electron barrier": {"bar": "missed, with an error in a change of substrate of 0.63 eV, against a bar of 0.40 and 1.31 for predicting no change", "least_change_taken_as_resolved": "0.65 eV"}, "hole barrier": {"bar": "missed, with an error in a change of substrate of 0.80 eV, against a bar of 0.40 and 1.71 for predicting no change", "least_change_taken_as_resolved": "0.8 eV"}}, "failed": {"a barrier's change between two metals on one substrate": "an error of 0.44 eV, against a bar of 0.40 and 0.38 for predicting no change", "work of separation": "an error in a change of 1.04 J/m², against a bar of 0.45 and 0.54 for predicting no change"}}, "known_limit": "Against measurements of liquid metals on crystals with a gap, this method's works of separation did worse than predicting no change. They are those of ideal, clean faces, and can be many times the measured ones, above all on diamond, SiC and nitrides. Our DFT code often warns that a k-mesh, which is shifted off Γ, lacks the crystal's symmetry. For 107 bulk crystals with that warning, the HSE06 gaps were within 0.1 eV of VASP's. Its effect on the slabs is untested.", "warnings": ["Nothing tests how far the two crystals would react in time, or whether this interface could be grown. Other faces, endings or oxygen contents can give very different values."], "caution": "Some of these results are doubtful; see the notes after them.", "substrate": {"formula": "CuInTe2", "space_group": "I-42d", "lattice_lengths_A": [6.209, 6.209, 12.407], "face": "(110)", "cells_in_the_ending": 1, "outer_planes_before_relaxing": "CuInTe, Te at 0.3 Å, CuInTe at 2.3 Å, Te at 2.5 Å", "on_the_relaxed_bare_face": "each element's outermost atom lies at a depth of 0.0 Å for Te, 0.8 Å for In and 0.9 Å for Cu", "hse06_gap_eV": 0.83, "r2scan_rvv10_gap_without_spin_orbit_coupling_eV": 0.46, "spin_orbit_coupling_included": true, "bare_ionisation_energy_eV": 4.99, "bare_electron_affinity_eV": 4.16}, "film": {"formula": "LiTl", "space_group": "Pm-3m", "lattice_lengths_A": [3.43, 3.43, 3.43], "face": "(110)", "cells_in_the_ending": 1, "outer_planes_before_relaxing": "LiTl, LiTl at 2.4 Å", "on_the_relaxed_bare_face": "each element's outermost atom lies at a depth of 0.0 Å for Li and 0.1 Å for Tl", "note": "The lattice lengths are the unstrained crystal's, and the bare levels the strained film's.", "bare_work_function_eV": 3.52}, "fit": "6 cells of LiTl(110) on 2 of CuInTe₂(110), with [1-12] along [1-10], in 108.9 Å² and 148 atoms; the film is strained by +4.5% and +4.4% in the plane and −2.4% along its normal", "values": {"electron_barrier_eV": 0.24, "hole_barrier_eV": 0.59, "work_of_separation_J_per_m2": 0.88, "shortest_distance_across_A": 2.69, "interface_dipole_eV": -0.89}, "standard_errors": {}, "definitions": {"electron_barrier_eV": "The substrate's conduction edge less the Fermi level.", "hole_barrier_eV": "The Fermi level less the substrate's valence edge.", "work_of_separation_J_per_m2": "The energy to part the interface into two relaxed slabs, with the film still strained.", "shortest_distance_across_A": "The shortest distance between an atom of the substrate and one of the film.", "interface_dipole_eV": "How far joining raises the film's levels against the substrate's, from where a common vacuum level puts them."}, "search": ["the learned potential PET-MAD, with D3's dispersion, relaxed 32 placings, and has a work of separation of 0.91 J/m² for this one", "CuInTe₂ ends, before relaxing and in one cell of its face, in CuInTe, Te at 0.3 Å, CuInTe at 2.3 Å, Te at 2.5 Å", "LiTl ends, before relaxing and in one cell of its face, in LiTl, LiTl at 2.4 Å"], "other_endings": [], "bonding": "shortest distance across 2.69 Å (Tl–Cu, the film's atom first); contacts within 1.17 times their covalent radii and 0.7 Å of both atoms' shortest: Tl–Cu 1.8 per nm² at 2.69–2.74 Å, Li–Te 8.3 per nm² at 2.78–3.10 Å, Li–Cu 0.9 per nm² at 2.82 Å, Tl–In 1.8 per nm² at 2.93–2.94 Å, Li–In 1.8 per nm² at 3.00–3.15 Å, Tl–Te 1.8 per nm² at 3.16–3.18 Å", "structure": {"cell_A": [[5.073, 7.167, 0.0], [-10.127, 7.167, 0.0], [0.0, 0.0, 48.0]], "symbols": "Te Cu In Te Te Cu In Te Te Cu In Te Te Cu In Te Te Cu In Te Te Cu In Te Te Cu In Te Te Cu In Te Te Cu In Te Te Cu In Te Te Cu In Te Te Cu In Te Te Cu In Te Te Cu In Te Te Cu In Te Te Cu In Te Te Cu In Te Te Cu In Te Te Cu In Te Te Cu In Te Te Cu In Te Te Cu In Te Li Tl Li Tl Li Tl Li Tl Li Tl Li Tl Li Tl Li Tl Li Tl Li Tl Li Tl Li Tl Li Tl Li Tl Li Tl Li Tl Li Tl Li Tl Li Tl Li Tl Li Tl Li Tl Li Tl Li Tl Li Tl Li Tl Li Tl Li Tl Li Tl Li Tl", "substrate_atoms": 88, "positions_from_the_learned_potential_A": [[-0.02, 2.8, 7.04], [2.16, 3.86, 7.85], [-3.05, 7.35, 7.86], [2.29, 6.18, 6.93], [-6.37, 9.68, 9.26], [-6.12, 7.07, 9.19], [-3.8, 10.81, 9.39], [-1.06, 6.42, 9.56], [2.63, 6.36, 11.41], [-2.52, 7.16, 11.54], [-7.59, 10.72, 11.56], [-0.08, 2.56, 11.71], [-1.35, 6.15, 13.61], [-3.79, 10.75, 13.76], [-6.33, 7.17, 13.76], [-6.24, 9.98, 13.91], [0.09, 2.81, 15.8], [2.54, 3.58, 15.95], [-2.53, 7.17, 15.95], [2.45, 6.15, 16.1], [-6.41, 9.73, 18.0], [-6.33, 7.17, 18.15], [-3.79, 10.75, 18.15], [-1.17, 6.39, 18.3], [2.63, 6.39, 20.19], [-2.53, 7.17, 20.34], [2.54, 3.58, 20.34], [-0.08, 2.56, 20.49], [-1.35, 6.15, 22.39], [-3.79, 10.75, 22.54], [-6.33, 7.17, 22.54], [-6.24, 9.98, 22.69], [0.11, 2.85, 24.57], [-7.57, 10.76, 24.72], [-2.53, 7.15, 24.74], [2.45, 6.15, 24.89], [-6.47, 9.7, 26.78], [-6.35, 7.13, 27.0], [-3.86, 10.69, 26.82], [-1.18, 6.44, 27.13], [2.4, 6.36, 29.09], [4.87, 7.11, 28.99], [-7.29, 10.65, 29.32], [-0.04, 2.52, 29.15], [-2.54, 9.96, 7.04], [-5.44, 3.86, 7.85], [4.55, 7.35, 7.86], [-5.31, 6.18, 6.93], [1.23, 9.68, 9.26], [1.48, 7.07, 9.19], [-1.27, 3.65, 9.39], [-8.66, 6.42, 9.56], [-4.97, 6.36, 11.41], [-5.05, 14.33, 11.54], [0.01, 10.72, 11.56], [-2.61, 9.73, 11.71], [-3.88, 13.32, 13.61], [-1.26, 3.58, 13.76], [1.27, 7.17, 13.76], [-3.71, 2.81, 13.91], [-2.44, 9.98, 15.8], [0.01, 10.75, 15.95], [5.07, 7.17, 15.95], [-5.15, 6.15, 16.1], [1.19, 9.73, 18.0], [1.27, 7.17, 18.15], [-1.26, 3.58, 18.15], [-8.77, 6.39, 18.3], [-4.97, 6.39, 20.19], [5.07, 7.17, 20.34], [0.01, 10.75, 20.34], [-2.61, 9.73, 20.49], [-3.88, 13.32, 22.39], [-1.26, 3.58, 22.54], [1.27, 7.17, 22.54], [-3.71, 2.81, 22.69], [-2.42, 9.96, 24.55], [-5.07, 3.62, 24.7], [-0.04, 0.06, 24.67], [-5.16, 6.17, 24.91], [1.19, 9.73, 26.7], [1.28, 7.18, 26.93], [-1.3, 3.63, 26.87], [-8.83, 6.36, 27.04], [-4.9, 6.4, 29.04], [-2.5, 7.37, 29.15], [-4.69, 3.44, 29.26], [-2.53, 10.0, 29.2], [1.86, 8.74, 41.07], [-0.68, 3.36, 40.96], [-0.67, 1.57, 38.59], [-3.21, 3.36, 38.76], [1.87, 8.74, 36.34], [-0.67, 3.36, 36.34], [-0.76, 1.41, 33.86], [-3.1, 3.44, 34.07], [2.66, 8.59, 30.73], [-0.79, 3.7, 31.96], [-3.21, 12.32, 41.07], [-5.75, 6.94, 40.96], [-5.73, 5.16, 38.59], [-8.27, 6.94, 38.76], [-3.19, 12.32, 36.34], [-5.73, 6.95, 36.34], [-5.74, 5.05, 33.98], [-8.43, 6.91, 34.05], [-7.6, 5.69, 29.52], [-6.09, 7.04, 31.89], [-3.21, 5.15, 41.07], [-0.68, 6.94, 40.96], [-0.67, 5.16, 38.59], [-3.2, 6.94, 38.76], [-3.2, 5.15, 36.34], [-0.66, 6.95, 36.34], [-0.55, 5.43, 34.06], [-3.32, 6.79, 33.81], [-3.46, 5.24, 31.28], [-0.85, 6.84, 31.26], [-8.28, 8.74, 41.07], [-5.74, 10.52, 40.96], [-5.73, 8.74, 38.59], [1.86, 3.36, 38.76], [-8.26, 8.74, 36.34], [-5.73, 10.53, 36.34], [-5.66, 8.73, 34.14], [1.73, 3.23, 33.93], [-8.62, 8.7, 31.42], [-5.96, 10.29, 31.88], [-3.21, 8.74, 41.07], [-0.68, 10.52, 40.96], [-0.66, 8.74, 38.59], [-3.2, 10.53, 38.76], [-3.2, 8.74, 36.34], [-0.66, 10.53, 36.34], [-1.13, 8.6, 34.16], [-3.29, 10.75, 33.74], [-3.41, 8.67, 31.45], [-0.21, 9.88, 32.03], [1.85, 5.15, 41.07], [4.38, 6.94, 40.96], [-5.73, 12.32, 38.59], [1.86, 6.94, 38.76], [1.87, 5.15, 36.34], [4.4, 6.95, 36.34], [-6.13, 12.4, 34.01], [1.67, 7.32, 33.68], [1.86, 5.33, 31.62], [-4.89, 13.18, 31.42]], "relaxed_positions_A": [[-0.02, 2.8, 7.04], [2.16, 3.86, 7.85], [-3.05, 7.35, 7.86], [2.29, 6.18, 6.93], [-6.37, 9.68, 9.26], [-6.12, 7.07, 9.19], [-3.8, 10.81, 9.39], [-1.06, 6.42, 9.56], [2.63, 6.36, 11.41], [-2.52, 7.16, 11.54], [-7.59, 10.72, 11.56], [-0.08, 2.56, 11.71], [-1.35, 6.15, 13.61], [-3.79, 10.75, 13.76], [-6.33, 7.17, 13.76], [-6.24, 9.98, 13.91], [0.09, 2.81, 15.8], [2.54, 3.58, 15.95], [-2.53, 7.17, 15.95], [2.45, 6.15, 16.1], [-6.41, 9.73, 18.0], [-6.33, 7.17, 18.15], [-3.79, 10.75, 18.15], [-1.17, 6.39, 18.3], [2.63, 6.39, 20.19], [-2.53, 7.17, 20.34], [2.54, 3.58, 20.34], [-0.08, 2.56, 20.49], [-1.35, 6.15, 22.39], [-3.79, 10.75, 22.54], [-6.33, 7.17, 22.54], [-6.24, 9.98, 22.69], [0.11, 2.86, 24.56], [-7.58, 10.76, 24.72], [-2.52, 7.15, 24.77], [2.45, 6.14, 24.88], [-6.46, 9.7, 26.76], [-6.34, 7.14, 26.96], [-3.86, 10.69, 26.83], [-1.17, 6.44, 27.17], [2.42, 6.37, 29.08], [4.9, 7.1, 29.04], [-7.27, 10.66, 29.33], [-0.02, 2.51, 29.14], [-2.54, 9.96, 7.04], [-5.44, 3.86, 7.85], [4.55, 7.35, 7.86], [-5.31, 6.18, 6.93], [1.23, 9.68, 9.26], [1.48, 7.07, 9.19], [-1.27, 3.65, 9.39], [-8.66, 6.42, 9.56], [-4.97, 6.36, 11.41], [-5.05, 14.33, 11.54], [0.01, 10.72, 11.56], [-2.61, 9.73, 11.71], [-3.88, 13.32, 13.61], [-1.26, 3.58, 13.76], [1.27, 7.17, 13.76], [-3.71, 2.81, 13.91], [-2.44, 9.98, 15.8], [0.01, 10.75, 15.95], [5.07, 7.17, 15.95], [-5.15, 6.15, 16.1], [1.19, 9.73, 18.0], [1.27, 7.17, 18.15], [-1.26, 3.58, 18.15], [-8.77, 6.39, 18.3], [-4.97, 6.39, 20.19], [5.07, 7.17, 20.34], [0.01, 10.75, 20.34], [-2.61, 9.73, 20.49], [-3.88, 13.32, 22.39], [-1.26, 3.58, 22.54], [1.27, 7.17, 22.54], [-3.71, 2.81, 22.69], [-2.43, 9.96, 24.54], [-5.08, 3.61, 24.7], [-0.04, 0.06, 24.69], [-5.16, 6.15, 24.89], [1.2, 9.71, 26.68], [1.28, 7.16, 26.9], [-1.31, 3.63, 26.87], [-8.82, 6.36, 27.06], [-4.91, 6.38, 29.01], [-2.49, 7.31, 29.22], [-4.66, 3.43, 29.26], [-2.5, 9.96, 29.18], [1.79, 8.73, 41.1], [-0.75, 3.35, 40.99], [-0.73, 1.57, 38.62], [-3.27, 3.35, 38.79], [1.81, 8.73, 36.37], [-0.73, 3.36, 36.37], [-0.77, 1.34, 33.81], [-3.09, 3.44, 34.09], [2.64, 8.59, 30.74], [-0.76, 3.73, 31.96], [-3.27, 12.31, 41.1], [-5.81, 6.94, 40.99], [-5.8, 5.15, 38.62], [-8.33, 6.94, 38.79], [-3.25, 12.32, 36.37], [-5.79, 6.94, 36.37], [-5.75, 5.05, 34.01], [-8.39, 6.92, 34.08], [-7.64, 5.67, 29.6], [-6.02, 7.04, 31.92], [-3.27, 5.15, 41.1], [-0.74, 6.94, 40.99], [-0.73, 5.15, 38.62], [-3.27, 6.94, 38.79], [-3.26, 5.15, 36.37], [-0.73, 6.94, 36.37], [-0.58, 5.4, 34.11], [-3.32, 6.79, 33.91], [-3.43, 5.27, 31.28], [-0.93, 6.91, 31.43], [-8.34, 8.73, 41.1], [-5.81, 10.52, 40.99], [-5.79, 8.73, 38.62], [1.8, 3.35, 38.79], [-8.32, 8.73, 36.37], [-5.79, 10.52, 36.37], [-5.69, 8.74, 34.18], [1.73, 3.17, 33.95], [-8.58, 8.63, 31.38], [-5.97, 10.3, 31.93], [-3.27, 8.73, 41.1], [-0.74, 10.52, 40.99], [-0.73, 8.73, 38.62], [-3.26, 10.52, 38.79], [-3.26, 8.73, 36.37], [-0.72, 10.52, 36.37], [-1.12, 8.6, 34.16], [-3.33, 10.73, 33.84], [-3.41, 8.71, 31.49], [-0.24, 9.99, 32.06], [1.79, 5.15, 41.1], [4.32, 6.94, 40.99], [-5.79, 12.32, 38.62], [1.8, 6.94, 38.79], [1.81, 5.15, 36.37], [4.34, 6.94, 36.37], [-6.12, 12.39, 34.03], [1.6, 7.34, 33.74], [1.87, 5.39, 31.64], [-4.98, 13.23, 31.51]], "largest_force_eV_per_A": 0.015}, "notes_on_the_results": {"warnings": ["The joined cell has rearranged, moving an atom of Li in LiTl by 2.2 Å, and another search could end elsewhere.", "The crystals have begun to react or mix, and the values include that. These atoms have lost at least half of their shortest bonds to their own crystal, and are bonded to the other: 1 Li of LiTl (from Tl to Te)."]}, "run_times": ["structure search with the learned potential PET-MAD and D3 (148 atoms): 311 s on 16 vCPUs (AMD EPYC).", "r²SCAN+rVV10 potentials and edges of a bulk crystal in our DFT code (8 atoms): 7 s on 16 vCPUs (AMD EPYC).", "HSE06 band edges of a bulk crystal in our DFT code (8 atoms): 14 s on 16 vCPUs (AMD EPYC).", "r²SCAN+rVV10 relaxation of a slab in our DFT code, 3 runs (60 to 148 atoms): 37 to 977 s each on 16 vCPUs (Intel Xeon).", "r²SCAN+rVV10 single point of a slab in our DFT code (148 atoms): 341 s on 60 vCPUs (Intel Xeon).", "r²SCAN+rVV10 single point of a slab in our DFT code, 2 runs (60 to 88 atoms): 66 to 236 s each on 16 vCPUs (Intel Xeon)."]}